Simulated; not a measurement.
{"material": "Pmc2₁ AlInN₂(100) [wurtzite (11-20)] on F-43m InP(110)", "family": "junctions of semiconductors and insulators", "design": {"substrate": "InP", "film": "AlInN2", "fit": 1}, "method": "One abrupt interface between two stoichiometric slabs in vacuum, at 0 K, with the film strained to the substrate. Indices are on the axes of each space group's standard setting. Each crystal was relaxed beforehand in r²SCAN+rVV10 in VASP. The learned potential PET-MAD ranked its faces and endings, and with D3 chose the arrangement, and but for magnetic metals and some other magnets set the film's thinning and inner displacements and each slab's far face, which DFT holds as they are. r²SCAN+rVV10 in our DFT code (PAW, 480 eV, dipole correction) relaxed up to 6 Å on each side of the interface, and the same atoms of each slab alone, for up to three pairs of endings. The values are those of the pair with the highest work of separation less the cost of its two cuts, which is the potential's less what the bare slabs gain in DFT. Band edges are those of the unstrained bulk crystals in HSE06, plus any spin–orbit shift from r²SCAN in VASP, lined up by the atoms' potentials in each slab's middle, and followed to the interface along any field there.", "check_against_measurements": {"summary": "The valence offsets were compared with published measurements on 103 pairs, whatever face was measured, and the conduction offsets on 40, many of them derived from measured gaps. They were 0.91 and 0.93 eV off (root mean square). Half of the valence offsets were within 0.38 eV, but 19 missed by over 1 eV, and the worst by 3.9 eV. Sorted afterwards, those with a face that is said to be made neutral by a partly filled plane, or with a warning of a field, did no better than predicting no change, and those with a gap of over 6 eV were about 1.2 eV off. The work and the dipole are unchecked. About a fifth of the library was added after this comparison: most of its magnets, ordered alloys and semimetals, every crystal of over 24 atoms, and those with Pr, Nd or a noble gas.", "properties": {"valence offset": {"bar": "missed, with a mean error in a change of 0.92 eV, against a bar of 0.35 and 1.76 for predicting no change", "least_change_taken_as_resolved": "0.95 eV"}, "conduction offset": {"bar": "missed, with a mean error in a change of 0.70 eV, against a bar of 0.35 and 1.42 for predicting no change", "least_change_taken_as_resolved": "0.95 eV"}}}, "known_limit": "Our DFT code often warns that a k-mesh, which is shifted off Γ, lacks the crystal's symmetry. For 107 bulk crystals with that warning, the HSE06 gaps were within 0.1 eV of VASP's. Its effect on the slabs is untested.", "warnings": ["Under this face, AlInN₂'s ordered cell has planes with unlike shares of In and Al, where a random alloy's are alike. So its bare levels and the values belong to this ordering and ending, and needn't be the alloy's.", "AlInN₂ is a small ordered cell, which stands for a crystal whose mixed atoms are usually disordered. Its gap and band edges may differ from a random one's by a few tenths of an eV.", "Nothing tests how far the two crystals would react in time, or whether this interface could be grown. Other faces, endings or oxygen contents can give very different values."], "substrate": {"formula": "InP", "space_group": "F-43m", "lattice_lengths_A": [5.886, 5.886, 5.886], "face": "(110)", "cells_in_the_ending": 1, "outer_planes_before_relaxing": "InP, InP at 2.1 Å", "on_the_relaxed_bare_face": "each element's outermost atom lies at a depth of 0.0 Å for P and 0.7 Å for In", "hse06_gap_eV": 1.38, "r2scan_rvv10_gap_without_spin_orbit_coupling_eV": 1.06, "spin_orbit_coupling_included": true, "bare_ionisation_energy_eV": 5.61, "bare_electron_affinity_eV": 4.23}, "film": {"formula": "AlInN2", "space_group": "Pmc2_1", "lattice_lengths_A": [3.288, 5.762, 5.368], "face": "(100)", "cells_in_the_ending": 1, "outer_planes_before_relaxing": "In₂N₂, Al₂N₂ at 1.6 Å", "on_the_relaxed_bare_face": "each element's outermost atom lies at a depth of 0.0 Å for N, 0.0 Å for In and 1.5 Å for Al", "note": "The lattice lengths are the unstrained crystal's, and the bare levels the strained film's.", "hse06_gap_eV": 2.51, "r2scan_rvv10_gap_without_spin_orbit_coupling_eV": 1.75, "spin_orbit_coupling_included": true, "bare_ionisation_energy_eV": 5.94, "bare_electron_affinity_eV": 3.42}, "fit": "3 cells of AlInN₂(100) on 4 of InP(110), with [010] along [001], in 98.0 Å² and 232 atoms; the film is strained by +3.4% and +2.1% in the plane and −1.5% along its normal", "values": {"valence_offset_eV": -1.2, "conduction_offset_eV": -0.06, "work_of_separation_J_per_m2": 1.39, "shortest_distance_across_A": 1.77, "interface_dipole_eV": -0.88, "alignment": "between types I and II, as the two conduction edges are nearly level"}, "standard_errors": {}, "definitions": {"valence_offset_eV": "The film's valence edge less the substrate's.", "conduction_offset_eV": "The film's conduction edge less the substrate's.", "work_of_separation_J_per_m2": "The energy to part the interface into two relaxed slabs, with the film still strained.", "shortest_distance_across_A": "The shortest distance between an atom of the substrate and one of the film.", "interface_dipole_eV": "How far joining raises the film's levels against the substrate's, from where a common vacuum level puts them."}, "search": ["the learned potential PET-MAD, with D3's dispersion, relaxed 32 placings of 2 pairs of endings, and has a work of separation of 1.41 J/m² for this one", "InP ends, before relaxing and in one cell of its face, in InP, InP at 2.1 Å", "AlInN₂ ends, before relaxing and in one cell of its face, in In₂N₂, Al₂N₂ at 1.6 Å", "AlInN₂'s indices are on its ordered cell's axes, and its (100) is the (11-20) face of its parent wurtzite"], "other_endings": ["in the same DFT with AlInN₂ ending in Al₂N₂, In₂N₂ at 1.6 Å, which ranks 0.38 J/m² behind: valence offset −1.31 eV, conduction offset −0.18 eV, dipole −0.15 eV and work of separation 1.02 J/m², with a bare ionisation energy of 6.78 eV for AlInN₂ and N–P nearest across (its joined cell's furthest atom, of In, moved 0.55 Å)"], "bonding": "shortest distance across 1.77 Å (N–P, the film's atom first); contacts within 1.17 times their covalent radii and 0.7 Å of both atoms' shortest: N–P 2.0 per nm² at 1.77–1.79 Å, N–In 4.1 per nm² at 2.17–2.32 Å, In–P 2.0 per nm² at 2.48–2.49 Å, In–In 2.0 per nm² at 2.69–2.74 Å", "structure": {"cell_A": [[0.0, 5.886, 0.0], [-16.648, 0.0, 0.0], [0.0, 0.0, 53.76]], "symbols": "In P In P In P In P In P In P In P In P In P In P In P In P In P In P In P In P In P In P In P In P In P In P In P In P In P In P In P In P In P In P In P In P In P In P In P In P In P In P In P In P In P In P In P In P Al Al N N In In N N Al Al N N In In N N Al Al N N In In N N Al Al N N In In N N Al Al N N In In N N Al Al N N In In N N Al Al N N In In N N Al Al N N In In N N Al Al N N In In N N Al Al N N In In N N Al Al N N In In N N Al Al N N In In N N Al Al N N In In N N Al Al N N In In N N Al Al N N In In N N Al Al N N In In N N Al Al N N In In N N Al Al N N In In N N", "substrate_atoms": 88, "positions_from_the_learned_potential_A": [[-12.49, 5.47, 7.22], [-10.41, 4.23, 6.56], [-10.4, 2.93, 8.78], [-12.48, 1.47, 8.88], [-12.48, 5.87, 10.98], [-10.4, 4.38, 10.92], [-10.41, 2.94, 13.02], [-12.49, 1.47, 13.02], [-12.49, 0.0, 15.1], [-10.41, 4.41, 15.1], [-10.41, 2.94, 17.19], [-12.49, 1.47, 17.19], [-12.49, 0.0, 19.27], [-10.41, 4.41, 19.27], [-10.41, 2.94, 21.35], [-12.49, 1.47, 21.35], [-12.49, 0.05, 23.49], [-10.47, 4.37, 23.55], [-10.33, 2.96, 25.72], [-12.49, 1.52, 25.66], [-12.69, 0.14, 27.76], [-10.36, 4.23, 28.05], [-8.33, 5.47, 7.22], [-6.24, 4.23, 6.56], [-6.24, 2.93, 8.78], [-8.32, 1.47, 8.88], [-8.32, 5.87, 10.98], [-6.24, 4.38, 10.92], [-6.24, 2.94, 13.02], [-8.32, 1.47, 13.02], [-8.32, 0.0, 15.1], [-6.24, 4.41, 15.1], [-6.24, 2.94, 17.19], [-8.32, 1.47, 17.19], [-8.32, 0.0, 19.27], [-6.24, 4.41, 19.27], [-6.24, 2.94, 21.35], [-8.32, 1.47, 21.35], [-8.39, 5.83, 23.4], [-6.24, 4.5, 23.3], [-6.15, 2.86, 25.19], [-8.29, 1.53, 25.36], [-7.85, 0.57, 27.66], [-6.59, 4.35, 27.21], [-4.16, 5.47, 7.22], [-2.08, 4.23, 6.56], [-2.08, 2.93, 8.78], [-4.16, 1.47, 8.88], [-4.16, 5.87, 10.98], [-2.08, 4.38, 10.92], [-2.08, 2.94, 13.02], [-4.16, 1.47, 13.02], [-4.16, 0.0, 15.1], [-2.08, 4.41, 15.1], [-2.08, 2.94, 17.19], [-4.16, 1.47, 17.19], [-4.16, 0.0, 19.27], [-2.08, 4.41, 19.27], [-2.08, 2.94, 21.35], [-4.16, 1.47, 21.35], [-4.17, 0.06, 23.45], [-2.07, 4.49, 23.31], [-2.18, 2.78, 25.13], [-4.18, 1.34, 25.62], [-4.28, 4.89, 27.99], [-2.04, 4.25, 27.14], [-0.0, 5.47, 7.22], [-14.57, 4.23, 6.56], [-14.56, 2.93, 8.78], [-16.65, 1.47, 8.88], [-16.65, 5.87, 10.98], [-14.57, 4.38, 10.92], [-14.57, 2.94, 13.02], [0.0, 1.47, 13.02], [0.0, 0.0, 15.1], [-14.57, 4.41, 15.1], [-14.57, 2.94, 17.19], [0.0, 1.47, 17.19], [0.0, 0.0, 19.27], [-14.57, 4.41, 19.27], [-14.57, 2.94, 21.35], [0.0, 1.47, 21.35], [-16.58, 5.87, 23.42], [-14.52, 4.39, 23.52], [-14.6, 3.08, 25.71], [-16.61, 1.54, 25.47], [-0.61, 0.28, 27.54], [-14.96, 4.59, 27.96], [-1.76, 0.17, 46.91], [-15.64, 4.63, 46.91], [-3.53, 0.2, 47.2], [-0.75, 4.59, 47.2], [-15.54, 1.41, 45.7], [-1.67, 3.39, 45.7], [-1.11, 1.31, 45.57], [-3.89, 3.49, 45.57], [-1.71, 0.38, 43.95], [-15.58, 4.41, 43.95], [-3.64, 0.25, 44.0], [-0.86, 4.54, 44.0], [-15.58, 1.38, 42.37], [-1.7, 3.42, 42.37], [-1.15, 1.29, 42.37], [-3.93, 3.5, 42.37], [-1.71, 0.39, 40.75], [-15.59, 4.41, 40.75], [-3.64, 0.23, 40.75], [-0.86, 4.56, 40.75], [-15.58, 1.38, 39.13], [-1.7, 3.42, 39.13], [-1.15, 1.29, 39.13], [-3.93, 3.5, 39.13], [-1.71, 0.39, 37.51], [-15.59, 4.41, 37.51], [-3.64, 0.23, 37.51], [-0.86, 4.56, 37.51], [-15.58, 1.38, 35.89], [-1.7, 3.42, 35.89], [-1.15, 1.29, 35.89], [-3.93, 3.5, 35.89], [-1.71, 0.39, 34.27], [-15.59, 4.41, 34.27], [-3.64, 0.23, 34.27], [-0.86, 4.56, 34.27], [-15.6, 1.39, 32.69], [-1.71, 3.41, 32.65], [-1.15, 1.28, 32.64], [-3.92, 3.48, 32.71], [-1.67, 0.34, 31.02], [-15.56, 4.46, 31.06], [-3.6, 0.21, 31.02], [-0.82, 4.51, 30.95], [-15.41, 1.49, 29.48], [-1.76, 3.27, 29.41], [-0.93, 1.28, 29.49], [-3.93, 3.38, 29.65], [-7.31, 0.17, 46.91], [-4.54, 4.63, 46.91], [-9.08, 0.2, 47.2], [-6.3, 4.59, 47.2], [-4.44, 1.41, 45.7], [-7.22, 3.39, 45.7], [-6.66, 1.31, 45.57], [-9.44, 3.49, 45.57], [-7.26, 0.38, 43.95], [-4.48, 4.41, 43.95], [-9.19, 0.25, 44.0], [-6.41, 4.54, 44.0], [-4.48, 1.38, 42.37], [-7.25, 3.42, 42.37], [-6.7, 1.29, 42.37], [-9.48, 3.5, 42.37], [-7.26, 0.39, 40.75], [-4.49, 4.41, 40.75], [-9.19, 0.23, 40.75], [-6.41, 4.56, 40.75], [-4.48, 1.38, 39.13], [-7.25, 3.42, 39.13], [-6.7, 1.29, 39.13], [-9.48, 3.5, 39.13], [-7.26, 0.39, 37.51], [-4.49, 4.41, 37.51], [-9.19, 0.23, 37.51], [-6.41, 4.56, 37.51], [-4.48, 1.38, 35.89], [-7.25, 3.42, 35.89], [-6.7, 1.29, 35.89], [-9.48, 3.5, 35.89], [-7.26, 0.39, 34.27], [-4.49, 4.41, 34.27], [-9.19, 0.23, 34.27], [-6.41, 4.56, 34.27], [-4.46, 1.37, 32.63], [-7.25, 3.41, 32.67], [-6.7, 1.3, 32.67], [-9.47, 3.49, 32.66], [-7.28, 0.4, 31.08], [-4.49, 4.39, 31.12], [-9.2, 0.24, 31.05], [-6.43, 4.58, 31.03], [-4.57, 1.38, 29.32], [-7.28, 3.43, 29.41], [-6.78, 1.36, 29.51], [-9.59, 3.55, 29.45], [-12.86, 0.17, 46.91], [-10.09, 4.63, 46.91], [-14.63, 0.2, 47.2], [-11.85, 4.59, 47.2], [-9.99, 1.41, 45.7], [-12.77, 3.39, 45.7], [-12.21, 1.31, 45.57], [-14.99, 3.49, 45.57], [-12.8, 0.38, 43.95], [-10.03, 4.41, 43.95], [-14.74, 0.25, 44.0], [-11.96, 4.54, 44.0], [-10.03, 1.38, 42.37], [-12.8, 3.42, 42.37], [-12.25, 1.29, 42.37], [-15.03, 3.5, 42.37], [-12.81, 0.39, 40.75], [-10.04, 4.41, 40.75], [-14.74, 0.23, 40.75], [-11.96, 4.56, 40.75], [-10.03, 1.38, 39.13], [-12.8, 3.42, 39.13], [-12.25, 1.29, 39.13], [-15.03, 3.5, 39.13], [-12.81, 0.39, 37.51], [-10.04, 4.41, 37.51], [-14.74, 0.23, 37.51], [-11.96, 4.56, 37.51], [-10.03, 1.38, 35.89], [-12.8, 3.42, 35.89], [-12.25, 1.29, 35.89], [-15.03, 3.5, 35.89], [-12.81, 0.39, 34.27], [-10.04, 4.41, 34.27], [-14.74, 0.23, 34.27], [-11.96, 4.56, 34.27], [-10.03, 1.39, 32.67], [-12.81, 3.41, 32.67], [-12.25, 1.31, 32.68], [-15.03, 3.51, 32.63], [-12.78, 0.38, 31.12], [-10.05, 4.44, 31.12], [-14.69, 0.27, 31.04], [-11.96, 4.55, 31.05], [-9.99, 1.22, 29.28], [-12.53, 3.38, 29.34], [-12.2, 1.29, 29.54], [-14.82, 3.63, 29.4]], "relaxed_positions_A": [[-12.49, 5.47, 7.22], [-10.41, 4.23, 6.56], [-10.4, 2.93, 8.78], [-12.48, 1.47, 8.88], [-12.48, 5.87, 10.98], [-10.4, 4.38, 10.92], [-10.41, 2.94, 13.02], [-12.49, 1.47, 13.02], [-12.49, 0.0, 15.1], [-10.41, 4.41, 15.1], [-10.41, 2.94, 17.19], [-12.49, 1.47, 17.19], [-12.49, 0.0, 19.27], [-10.41, 4.41, 19.27], [-10.41, 2.94, 21.35], [-12.49, 1.47, 21.35], [-12.48, 0.07, 23.5], [-10.46, 4.39, 23.53], [-10.31, 2.94, 25.69], [-12.51, 1.55, 25.66], [-12.48, 0.09, 27.76], [-10.59, 4.04, 28.06], [-8.33, 5.47, 7.22], [-6.24, 4.23, 6.56], [-6.24, 2.93, 8.78], [-8.32, 1.47, 8.88], [-8.32, 5.87, 10.98], [-6.24, 4.38, 10.92], [-6.24, 2.94, 13.02], [-8.32, 1.47, 13.02], [-8.32, 0.0, 15.1], [-6.24, 4.41, 15.1], [-6.24, 2.94, 17.19], [-8.32, 1.47, 17.19], [-8.32, 0.0, 19.27], [-6.24, 4.41, 19.27], [-6.24, 2.94, 21.35], [-8.32, 1.47, 21.35], [-8.38, 5.84, 23.41], [-6.23, 4.5, 23.3], [-6.13, 2.86, 25.19], [-8.26, 1.53, 25.38], [-7.8, 0.6, 27.72], [-6.61, 4.34, 27.2], [-4.16, 5.47, 7.22], [-2.08, 4.23, 6.56], [-2.08, 2.93, 8.78], [-4.16, 1.47, 8.88], [-4.16, 5.87, 10.98], [-2.08, 4.38, 10.92], [-2.08, 2.94, 13.02], [-4.16, 1.47, 13.02], [-4.16, 0.0, 15.1], [-2.08, 4.41, 15.1], [-2.08, 2.94, 17.19], [-4.16, 1.47, 17.19], [-4.16, 0.0, 19.27], [-2.08, 4.41, 19.27], [-2.08, 2.94, 21.35], [-4.16, 1.47, 21.35], [-4.16, 0.07, 23.45], [-2.07, 4.49, 23.32], [-2.17, 2.76, 25.13], [-4.17, 1.33, 25.62], [-4.3, 4.91, 28.03], [-2.05, 4.22, 27.15], [-0.0, 5.47, 7.22], [-14.57, 4.23, 6.56], [-14.56, 2.93, 8.78], [-16.65, 1.47, 8.88], [-16.65, 5.87, 10.98], [-14.57, 4.38, 10.92], [-14.57, 2.94, 13.02], [0.0, 1.47, 13.02], [0.0, 0.0, 15.1], [-14.57, 4.41, 15.1], [-14.57, 2.94, 17.19], [0.0, 1.47, 17.19], [0.0, 0.0, 19.27], [-14.57, 4.41, 19.27], [-14.57, 2.94, 21.35], [0.0, 1.47, 21.35], [-16.58, 5.86, 23.43], [-14.51, 4.4, 23.5], [-14.6, 3.11, 25.71], [-16.59, 1.52, 25.49], [-0.66, 0.27, 27.55], [-14.86, 4.62, 27.99], [-1.77, 0.14, 46.97], [-15.64, 4.6, 46.97], [-3.54, 0.17, 47.25], [-0.76, 4.56, 47.25], [-15.55, 1.38, 45.75], [-1.68, 3.36, 45.75], [-1.12, 1.28, 45.63], [-3.9, 3.46, 45.63], [-1.71, 0.35, 44.01], [-15.59, 4.38, 44.01], [-3.65, 0.22, 44.06], [-0.87, 4.51, 44.06], [-15.58, 1.35, 42.43], [-1.71, 3.39, 42.42], [-1.16, 1.26, 42.42], [-3.94, 3.47, 42.42], [-1.72, 0.36, 40.81], [-15.6, 4.38, 40.81], [-3.65, 0.2, 40.81], [-0.87, 4.53, 40.81], [-15.58, 1.35, 39.19], [-1.71, 3.39, 39.19], [-1.16, 1.26, 39.19], [-3.94, 3.47, 39.19], [-1.72, 0.36, 37.57], [-15.6, 4.38, 37.57], [-3.65, 0.2, 37.57], [-0.87, 4.53, 37.57], [-15.58, 1.35, 35.95], [-1.71, 3.39, 35.95], [-1.16, 1.26, 35.95], [-3.94, 3.47, 35.95], [-1.72, 0.36, 34.33], [-15.6, 4.38, 34.33], [-3.65, 0.2, 34.33], [-0.87, 4.53, 34.33], [-15.62, 1.36, 32.74], [-1.73, 3.4, 32.68], [-1.15, 1.25, 32.69], [-3.94, 3.46, 32.77], [-1.69, 0.31, 31.06], [-15.57, 4.42, 31.09], [-3.59, 0.18, 31.1], [-0.82, 4.48, 30.99], [-15.44, 1.46, 29.54], [-1.8, 3.25, 29.43], [-0.94, 1.25, 29.52], [-3.93, 3.37, 29.71], [-7.32, 0.14, 46.97], [-4.55, 4.6, 46.97], [-9.09, 0.17, 47.25], [-6.31, 4.56, 47.25], [-4.45, 1.38, 45.75], [-7.23, 3.36, 45.75], [-6.67, 1.28, 45.63], [-9.45, 3.46, 45.63], [-7.26, 0.35, 44.01], [-4.49, 4.38, 44.01], [-9.2, 0.22, 44.06], [-6.42, 4.51, 44.06], [-4.49, 1.35, 42.43], [-7.26, 3.39, 42.42], [-6.71, 1.26, 42.42], [-9.49, 3.47, 42.42], [-7.27, 0.36, 40.81], [-4.5, 4.38, 40.81], [-9.2, 0.2, 40.81], [-6.42, 4.53, 40.81], [-4.49, 1.35, 39.19], [-7.26, 3.39, 39.19], [-6.71, 1.26, 39.19], [-9.49, 3.47, 39.19], [-7.27, 0.36, 37.57], [-4.5, 4.38, 37.57], [-9.2, 0.2, 37.57], [-6.42, 4.53, 37.57], [-4.49, 1.35, 35.95], [-7.26, 3.39, 35.95], [-6.71, 1.26, 35.95], [-9.49, 3.47, 35.95], [-7.27, 0.36, 34.33], [-4.5, 4.38, 34.33], [-9.2, 0.2, 34.33], [-6.42, 4.53, 34.33], [-4.48, 1.34, 32.67], [-7.25, 3.4, 32.68], [-6.72, 1.28, 32.74], [-9.49, 3.48, 32.71], [-7.29, 0.4, 31.12], [-4.49, 4.38, 31.16], [-9.22, 0.22, 31.11], [-6.44, 4.58, 31.06], [-4.57, 1.36, 29.35], [-7.3, 3.45, 29.41], [-6.78, 1.39, 29.6], [-9.62, 3.57, 29.47], [-12.87, 0.14, 46.97], [-10.1, 4.6, 46.97], [-14.64, 0.17, 47.25], [-11.86, 4.56, 47.25], [-10.0, 1.38, 45.75], [-12.78, 3.36, 45.75], [-12.22, 1.28, 45.63], [-15.0, 3.46, 45.63], [-12.81, 0.35, 44.01], [-10.04, 4.38, 44.01], [-14.75, 0.22, 44.06], [-11.97, 4.51, 44.06], [-10.04, 1.35, 42.43], [-12.81, 3.39, 42.42], [-12.26, 1.26, 42.42], [-15.04, 3.47, 42.42], [-12.82, 0.36, 40.81], [-10.05, 4.38, 40.81], [-14.75, 0.2, 40.81], [-11.97, 4.53, 40.81], [-10.04, 1.35, 39.19], [-12.81, 3.39, 39.19], [-12.26, 1.26, 39.19], [-15.04, 3.47, 39.19], [-12.82, 0.36, 37.57], [-10.05, 4.38, 37.57], [-14.75, 0.2, 37.57], [-11.97, 4.53, 37.57], [-10.04, 1.35, 35.95], [-12.81, 3.39, 35.95], [-12.26, 1.26, 35.95], [-15.04, 3.47, 35.95], [-12.82, 0.36, 34.33], [-10.05, 4.38, 34.33], [-14.75, 0.2, 34.33], [-11.97, 4.53, 34.33], [-10.03, 1.37, 32.71], [-12.81, 3.36, 32.73], [-12.26, 1.26, 32.74], [-15.03, 3.48, 32.68], [-12.78, 0.31, 31.16], [-10.06, 4.42, 31.15], [-14.7, 0.23, 31.09], [-11.98, 4.49, 31.11], [-9.95, 1.22, 29.31], [-12.57, 3.25, 29.44], [-12.18, 1.18, 29.61], [-14.81, 3.57, 29.44]], "largest_force_eV_per_A": 0.035}, "run_times": ["structure search with the learned potential PET-MAD and D3 (232 atoms): 545 s on 16 vCPUs (AMD EPYC).", "r²SCAN+rVV10 potentials and edges of a bulk crystal in our DFT code, 2 runs (2 to 8 atoms): 5 to 13 s each on 16 vCPUs (AMD EPYC, Intel Xeon).", "HSE06 band edges of a bulk crystal in our DFT code, 2 runs (2 to 8 atoms): 9 to 19 s each on 16 vCPUs (AMD EPYC, Intel Xeon).", "r²SCAN+rVV10 relaxation of a slab in our DFT code, 5 runs (88 to 232 atoms): 98 to 1,982 s each on 16 vCPUs (AMD EPYC).", "r²SCAN+rVV10 single point of a slab in our DFT code, 5 runs (88 to 232 atoms): 90 to 379 s each on 16 vCPUs (AMD EPYC, Intel Xeon)."]}